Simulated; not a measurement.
{"formula": "Fr2TaTe3O12", "space_group": "R-3m", "property": "magnetic ground state among collinear orders", "method": {"name": "r²SCAN", "program": "dft", "known_error": "On oxides and halides that come out as metals without a U in our tests, it told rightly whether a magnet has a net moment or is an antiferromagnet in 25 of 44, and gave moments to 32 of 38 that have no magnetic order."}, "notes": ["The values leave out spin–orbit coupling.", "Nearly all the compounds of Fr from which the hull is built are copies of like elements' compounds, so a missing competing phase is likelier than usual."], "caution": "Some of these results are doubtful; see the notes after them.", "structure": {"cell": {"a": 7.344, "c": 18.023}, "sites": [["Fr", "6c", 0, 0, 0.3733], ["Ta", "3a", 0, 0, 0], ["Te", "9d", 0.5, 0, 0.5], ["O", "18h", 0.1278, 0.8722, 0.9372], ["O", "18h", 0.1286, 0.8714, 0.1891]], "relaxed_in": "r²SCAN", "starting_structure": "a guess, made by putting other elements into another crystal's structure, with its cell estimated from like compounds, by learned potentials and a fit to DFT's volumes"}, "values": {"magnetic_order": "none", "kind_of_order_is_decided_in_this_method": true, "net_moment_μB_per_formula_unit": 0.0}, "ground_state": {"method": "r²SCAN", "program": "dft", "energy_above_hull_meV_per_atom": 0}, "notes_on_the_results": {"notes": ["No lower state came from starting with parallel spins.", "The ground state's Fermi level lies about 1.1 eV above a gap of about 1.6 eV, with 1 electron between them for every 18 atoms.", "By the formula's charges, its Te has a partly filled s shell, so in the real crystal those ions may split into two valences and open a gap. In our tests BaBiO₃, SrBiO₃ and BiO₂ were metals with one Bi site, but had gaps in lower forms with two."]}}